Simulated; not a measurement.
{"reaction": "VCl4 + SiH3 → VCl3 + SiH3Cl", "what": "Abstraction in the gas: SiH3 takes Cl from V.", "about": "One reaction of two uncharged molecules in the gas. The first is a precursor for atomic layer or chemical vapour deposition, a fragment of one or the product of its earlier exchanges, and the other a co-reactant, etchant, by-product or radical that it may meet. Such reactions run where doses overlap, and are only analogues of those on a surface. The reaction was listed by rule, so the same pair may react faster in another way, and its molecules may never have been made. Each is taken as a monomer, though some, such as BH3 and many of Al's, dimerise. Formulas show which atoms are joined, and no multiple bonds.", "method": {"program": "PySCF 2.15.1, in Gaussian basis sets with density fitting. Elements beyond Kr have scalar-relativistic core potentials, and lighter ones no relativity.", "search": "The learned potential OrbMol-v2 searched each molecule's shapes, conformers and spins. It sought the path from random guesses with the bonds half made, and by drawing the free molecules together, and followed each saddle down on both sides. Isomers of one complex are taken to interconvert freely.", "structures": "The lowest few forms of each molecule and the lowest path's saddles were relaxed in ωB97X-D3(BJ), in def2-TZVP with def2-SVP on C and H. So were that path's intermediates, and the reactants' complex and the deepest one where the potential binds them by over 34 kJ/mol, in one whole spin. That functional also gave the harmonic vibrations (by finite differences), the dipoles, the Mayer bond orders and the Hirshfeld charges, whose free atoms are spherical, spin-restricted Hartree–Fock ones.", "energies": "Single points on those structures in def2-TZVPD, with no counterpoise correction. ωB97M-V is the main method, and each molecule has the spin that is lowest in it. Open shells are unrestricted, and so is a singlet saddle, pair's complex or molecule with a partly filled d shell, where ωB97X-D3(BJ) finds that lower. Those states were tested for stability only in that functional, from which the others start. The d⁰ molecules of Cr, Ru and Os were tested too, unless a doubt says otherwise, but are taken as open shells only where all four functionals prefer that by 8 kJ/mol or more, since exact exchange favours it. Other singlet molecules are restricted and untested. r²SCAN has no exact exchange, and usually puts barriers too low. Spin–orbit coupling is left out, but for the levels of free O, OH and halogen atoms, which are from separate first-order PBE0 runs in our DFT code.", "CCSD(T)": "On restricted Hartree–Fock orbitals with a frozen core, in def2-TZVPP, plus MP2's change on going to def2-QZVPP. It isn't extrapolated to a complete basis. Transition metals' outer s and p shells, and the d shells of Ga to Br and In to I, are correlated in these valence bases with no counterpoise correction, which overbinds their saddles and complexes (by up to 26 kJ/mol, or 39%, in a few tests in MP2).", "thermal_terms": "Ideal gases at 1 bar, of rigid rotors with unscaled harmonic vibrations, each in one conformer. The entropy of modes under about 100 cm⁻¹ is damped by Grimme's formula. All the methods share these terms.", "rates": "Transition-state theory from the free reactants over each saddle, with Eckart's tunnelling. That is in series with their meeting, as hard spheres 5 Å across, and with the products' parting, by detailed balance with such a meeting (or for a single product, with its falling apart at kT/h). They're forward rates, in the limit of high pressure, with any complex in a steady state. An error of 10 kJ/mol changes one eightfold at 300 °C. The shared entropies' error can be tenfold too, and isn't in the spread."}, "known_errors": ["Against measurements on small molecules, ωB97M-V missed three of our five marks. Its reaction enthalpies are off by 7 kJ/mol on average (8%) in 27 cases with no transition metal, which passed, and by 20 (24%) in 14 with one, which missed. Its 16 rates of abstraction are off threefold on average, which passed. Its 12 other rates are off twentyfold, and their changes between like cases by 106%, which missed. The worst are its only two of transition metals: Ti(NMe2)4 with NH3 is ten million times too slow, for no known reason, and Fe(CO)4 with H2, which changes spin, 20,000 times too fast. Its 20 activation energies are off by 7 kJ/mol (42%), which missed. In that order CCSD(T), which lacks that Ti case, is off by 6%, 16%, elevenfold, eightfold and 21%. Four more cases have no calculated rate. Nearly all the rates are of silanes and germanes, and none is of Mo, W, Ru, Rh or Ir, nor of an exchange between centres, a silylation, an addition to an oxo or a transfer of O.", "In 47 random cases with a rate, most of them small, a separate search from other random starts gave one over ten times higher in 1 (2%), by 300,000 times, and over ten times lower in 2.", "DFT refines only the potential's lowest saddle for a stage, unless that fails. "], "molecules": {"VCl4": {"spin": "doublet", "reacting_bonds": ["V–Cl 2.12 Å, order 1.20"], "charges_e": ["V +0.34"], "dipole_D": 0.0, "symmetry_number": 12}, "SiH3": {"spin": "doublet", "dipole_D": 0.01, "symmetry_number": 3}, "VCl3": {"spin": "triplet", "other_spins_over_it_kJ_mol": {"singlet, as one determinant that mixes spins (⟨S²⟩ is 0.93 in ωB97M-V), so the pure spin's gap can be twice this": {"ωB97M-V": 39.8, "PW6B95-D3(BJ)": 39.0, "PBE0-D3(BJ)": 39.4, "r²SCAN-D4": 36.5}}, "charges_e": ["V +0.45"], "dipole_D": 0.45, "symmetry_number": 6}, "SiH3Cl": {"spin": "singlet", "reacting_bonds": ["Si–Cl 2.05 Å, order 1.13"], "charges_e": ["Si +0.34"], "dipole_D": 1.34, "symmetry_number": 3}}, "reaction_enthalpy_at_298_K_kJ_mol": {"ωB97M-V": -193.5, "PW6B95-D3(BJ)": -170.0, "PBE0-D3(BJ)": -158.8, "r²SCAN-D4": -112.5, "CCSD(T)": -144.7, "range": "81.0 kJ/mol, 52% of their mean size", "signs": "agree"}, "of_which_zero_point_kJ_mol": 7.8, "reaction_entropy_at_298_K_J_mol_K": 14.0, "ωB97M-V_reaction_free_energy_at_1_bar_kJ_mol": {"100 °C": -198.6, "200 °C": -199.8, "300 °C": -200.8, "400 °C": -201.8}, "paths": [{"whole_spin": "triplet", "tries": 64, "path": "The lowest found. A lower one may exist.", "stages": [{"no_barrier": "On the potential the free reactants can fall together into the products' complex with no barrier. ωB97X-D3(BJ) single points at 15 places on that approach, from +6 to -289 kJ/mol over those molecules in their lowest spins, show none over 4 kJ/mol, though one between two of them wouldn't show, and that functional and basis tend to bind more than ωB97M-V does."}], "lowest_complexes_found": [{"what": "the products' complex", "enthalpy_over_the_free_reactants_at_298_K_kJ_mol": {"ωB97M-V": -270.2, "PW6B95-D3(BJ)": -243.1, "PBE0-D3(BJ)": -231.8, "r²SCAN-D4": -183.2, "range": "87.0 kJ/mol, 37% of their mean size", "signs": "agree"}, "entropy_at_298_K_J_mol_K": -125.6, "parting": ["V–Cl 2.42 Å, order 0.46"], "forming": ["Si–Cl 2.12 Å, order 0.89"], "charge_on_the_first_reactants_atoms_e": -0.23, "spin_on_them": 1.99}]}], "rates": {"no_saddle": "The methods enter only by the reaction's free energy, so their agreement says nothing of the rate's error.", "°C": [100, 200, 300, 400], "log10_rate_constant_cm3_per_molecule_and_s": {"hard spheres": [-9.4, -9.3, -9.3, -9.2]}, "ωB97M-V_log10_chance_per_collision": [0.0, 0.0, 0.0, 0.0], "ωB97M-V_limited_at_300_°C_by": "the reactants' meeting, so this is only a ceiling, and the need to line up can make the real rate far lower"}, "run_times": ["search over shapes, conformers and spins, with the learned potential OrbMol-v2, 4 runs (4 to 5 atoms): 12 to 15 s each on 4 vCPUs (AMD EPYC).", "ωB97X-D3(BJ) relaxations and vibrations, and single points in four functionals, in PySCF, 2 runs (4 to 5 atoms): 1,055 to 1,473 s each on 16 vCPUs (AMD EPYC).", "ωB97X-D3(BJ) relaxations and vibrations, and single points in four functionals, in PySCF, 2 runs (4 to 5 atoms): 22 to 37 s each on 4 vCPUs (AMD EPYC).", "search for a reaction's path, with the learned potential OrbMol-v2 (9 atoms): 93 s on 16 vCPUs (Intel Xeon).", "ωB97X-D3(BJ) single points along a path, in PySCF (9 atoms): 2,589 s on 8 vCPUs (Intel Xeon).", "ωB97X-D3(BJ) relaxation of a complex, its vibrations, and single points in four functionals, in PySCF (9 atoms): 1,751 s on 8 vCPUs (AMD EPYC).", "CCSD(T) in a triple-zeta basis, and MP2 in that and a quadruple-zeta one, in PySCF (5 atoms): 1,259 s on 16 vCPUs (Intel Xeon).", "CCSD(T) in a triple-zeta basis, and MP2 in that and a quadruple-zeta one, in PySCF, 2 runs (4 to 5 atoms): 16 to 24 s each on 4 vCPUs (AMD EPYC).", "CCSD(T) in a triple-zeta basis, and MP2 in that and a quadruple-zeta one, in PySCF (4 atoms): 536 s on 8 vCPUs (AMD EPYC)."]}